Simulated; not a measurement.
{"property": "local vibrational modes of a defect", "host": "α-Al₂O₃", "formula": "Al2O3", "defect": "N on a site of O paired with a vacancy of Al", "symbol": "N_O–v_Al", "charge": "-1", "space_group_of_the_host": "R-3c", "series": ["Local modes of N on a site of O paired with another defect, in α-Al₂O₃", "Local modes of N_O–v_Al in α-Al₂O₃, by charge", "Local modes of N_O–v_Al(-1) across hosts"], "method": "Every value is calculated by DFT, and not measured, in the plane-wave PAW program VASP 6.6.1, and is in the meta-GGA r²SCAN unless it's under another method's name. The cell has 80 sites, on the lattice of r²SCAN in our DFT code, with one mean-value k-point, a cutoff of 500 eV and the PAW files Al, N_GW_new and O_GW_new. Its charge has a uniform background, and its forces no correction for that. Each run began with a rough one in PBEsol, from neutral atoms, whose mismatch in charge can set off a BRMIX warning there. The form and spin that it starts from were the lowest at this charge in HSE06, in a search of many sites, shapes and spins in our DFT code, on an earlier build, in which this charge is stable for some Fermi levels. That leaves out states whose carrier spreads into the host's bands. Such a search misses a lower form in about 4% of cases. r²SCAN relaxed that start, and moved the light atom (N#1) by ±0.02 Å along three axes. The other force constants began as the perfect supercell's in r²SCAN, with guessed springs for new bonds. Those that a local mode needs were then calculated, by further moves along it, until at least 95% of it lay along calculated moves. That analysis is by our own code. To compare methods, the screened hybrid HSE06 and the GGAs PBEsol and RPBE were each set to relax the defect in that cell, and to move it there along the highest of those modes, up to three (only the highest of a degenerate set), allowing for a small change in their shape. All keep that one lattice. Each method's own would change its values. There is no dispersion term, spin–orbit coupling, temperature or zero-point expansion of the lattice.", "lab_check": "For modes of heavier atoms, r²SCAN passed a check against 45 measured lines in semiconductors, with none in an oxide. It found no mode for one. Its harmonic values of the rest were 2.0% off on average and 9% at worst, and its changes between defects in one host were 8% off, with the right sign in 269 of the 270 that were over 3%. HSE06 was about 2% off, and PBEsol and RPBE 3 to 4% too low. Over both H and heavier atoms, 45 isotope shifts were 4.6% off. Most of the measured lines were read in abstracts, reviews and tables, and no mode in a gap of the host's bands was among them.", "known_error": "In 95 defects in oxides, nitrides and other crystals with wide gaps, a cell of about twice this size changed local modes by 0.5% on average and 2.6% at most, but for one that relaxed otherwise. A 2×2×2 k-mesh changed those of about 120 defects by 0.2% on average and 3% at most. Harder PAW files at 950 eV changed 115 defects' modes by 0.5% on average and 7% at most. Moving every atom changed three defects' by at most 0.2%. A mode near a band's edge can count as local in one cell and not in another, and one can be missed if it's weakly localised, above all in a gap, or if it lies mostly on a displaced neighbour. Under 1,000 cm⁻¹ HSE06's values, which come from its forces, are now and then rough. ", "definitions": "A local mode here lies outside the perfect crystal's phonon bands (over 1% above their top, or in a gap and 2.5% clear of them), and has at least 30% of its kinetic energy on the light atoms and their neighbours. The defect's other atoms may have modes of their own, which are given apart, and only where they were calculated and lie over 2% above the bands. The point group is that of the atoms within about 3 Å of the defect, to 0.05 Å. Modes that it makes degenerate are given as one, at their mean, since the cell's shape and its k-points can split them, and can lower the point group too. Wavenumbers are harmonic unless they're called anharmonic, and are for each element's commonest isotope. Whether a mode shows in infrared absorption or Raman scattering isn't calculated. A light atom's force constants and own wavenumbers are with every other atom held, along its three principal axes, and aren't lines of a spectrum. Its quartiles are those of the wavenumbers among which its kinetic energy along that axis is shared once all atoms move. Inside the host's bands these are rough, since they rest mostly on the perfect crystal's force constants, and are no sharp lines. A small v is a vacancy.", "notes": ["HSE06 has no value for a mode that may mix strongly with others in that method, or that it found unstable.", "PBEsol has no value for a mode that may mix strongly with others in that method, or that it found unstable."], "structure_in_r²SCAN": {"shape": "One N lies 0.84 Å from a 4-fold site of O, with 1 O at 1.44 Å and 2 Al at 2.00 to 2.02 Å. A 6-fold site of Al is empty, 1.61 Å from the N.", "point_group": "C1", "atoms_Å": {"N#1": "0.000 0.000 0.000", "O#2": "0.914 0.069 -1.117", "Al#3": "0.564 -1.242 1.466", "Al#4": "-1.846 0.260 -0.767", "O#5": "-1.146 1.592 -1.701"}, "largest_force_left_eV/Å": 0.005}, "electrons_in_r²SCAN": {"net_spin_μB": 1, "moments_in_the_atoms'_spheres_μB": {"N#1": 0.64, "O#2": 0.06}, "least_gap_within_one_spin_at_the_k_point_eV": 2.7, "energies_of_other_net_spins_above_it_unrelaxed_eV": {"3 μB": 4.61}}, "top_of_the_host's_phonon_bands_in_r²SCAN": "877 cm⁻¹, from the force constants of a perfect cell of 190 sites. Those lack the long-range field of the longest longitudinal optical waves, which may lie higher, or in a gap. Without that field a gap among the optical bands can also close, and a mode in it then isn't listed.", "local_modes": [{"r²SCAN_wavenumber_cm⁻¹": 905, "degeneracy": 1, "lies": "3% above the host's phonon bands, but so near them that the longest longitudinal optical waves, which the cell lacks, may reach it", "motion": "It mainly stretches O#2–N#1.", "shares_of_its_kinetic_energy": {"N#1": 0.28, "O#5": 0.23, "O#2": 0.21, "Al#4": 0.03}, "moves_for_a_longest_of_1": {"N#1": "-0.56 -0.15 0.81", "O#2": "0.54 0.03 -0.60", "Al#3": "-0.06 0.08 -0.09", "Al#4": "-0.01 -0.16 0.15", "O#5": "0.08 0.64 -0.55"}, "changes_of_bonds_with_those_moves": {"N#1–O#2": 1.8, "N#1–Al#3": -0.66, "N#1–Al#4": -0.26}, "direction_of_N#1's_move": "35° from the c axis", "isotopes_in_r²SCAN": [{"change": "¹⁵N in place of ¹⁴N at N#1", "wavenumber_cm⁻¹": 899, "shift_cm⁻¹": -6.3}], "by_method_cm⁻¹": {"r²SCAN": 905, "RPBE": 895}, "methods'_range_as_%_of_their_mean": 1.2}], "light_atoms_in_r²SCAN": [{"atom": "N#1", "neighbours_Å": {"O#2": 1.444, "Al#3": 2.003, "Al#4": 2.015}, "principal_axes": [{"axis": "-0.59 -0.14 0.80", "force_constant_eV/Å²": 26.4, "own_wavenumber_cm⁻¹": 716, "quartiles_cm⁻¹": [370, 870, 910]}, {"axis": "0.78 -0.35 0.52", "force_constant_eV/Å²": 20.8, "own_wavenumber_cm⁻¹": 636, "quartiles_cm⁻¹": [560, 700, 710]}, {"axis": "-0.21 -0.93 -0.31", "force_constant_eV/Å²": 10.0, "own_wavenumber_cm⁻¹": 441, "quartiles_cm⁻¹": [370, 420, 480]}]}], "bonds_by_method_Å": {"N#1–O#2": {"r²SCAN": 1.444, "HSE06": 1.412, "PBEsol": 1.423, "RPBE": 1.446}}, "host_crystal": {"primitive_cell_Å": ["-4.7596 0.0000 0.0000", "2.3798 -4.1219 0.0000", "-2.3798 1.3740 4.3321"], "supercell_matrices": {"80 sites": [[-2, -2, 0], [-2, 0, 0], [0, 0, -2]]}}, "run_times": ["r²SCAN relaxation, force constants and local modes, in VASP, in the small cell (79 atoms): 2,921 s on 16 vCPUs (Intel Xeon).", "HSE06 relaxation and displacements, in VASP, in the small cell (79 atoms): 993 s on 32 vCPUs (Intel Xeon).", "PBEsol relaxation and displacements, in VASP, in the small cell (79 atoms): 354 s on 16 vCPUs (AMD EPYC).", "RPBE relaxation and displacements, in VASP, in the small cell (79 atoms): 314 s on 16 vCPUs (AMD EPYC).", "r²SCAN single point at another spin, in VASP, in the small cell (79 atoms): 147 s on 16 vCPUs (AMD EPYC)."]}